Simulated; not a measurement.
{"formula": "BaY4Al5", "space_group": "P4/mmm", "property": "Bader charges", "method": {"name": "r²SCAN, with Bader's analysis of the density", "program": "our DFT code", "known_error": "In our tests on over 100 crystals, our DFT code's and VASP's mean charges of an element differed by 0.01 e in the median, and by about 0.3 e at most, in perchlorates, where our DFT code's match a calculation with all the electrons."}, "notes": ["Sites are numbered by element in the order of the structure's list, and are given only where an element's atoms differ by 0.05 e or more.", "A Bader charge is not an oxidation state: in a salt it's usually smaller, and in an alloy it also counts how the atoms share the space.", "Our own script averages the atoms' charges, and gives any maximum of the density on a bond between two like atoms of a non-metal or metalloid to those atoms.", "Electrons between the atoms, as in an electride, count as an atom's unless the density has a maximum there."], "values": {"mean_charges_e": {"Ba": 0.97, "Y": 1.36, "Al": -1.28}, "charges_of_unlike_sites_e": {"Al1": -1.37, "Al2": -1.23, "Al3": -1.28}, "mean_basin_volumes_Å3": {"Ba": 28.8, "Y": 17.9, "Al": 30.7}}, "structure": {"cell": {"a": 3.696, "c": 18.595}, "sites": [["Ba", "1a", 0, 0, 0], ["Y", "2g", 0, 0, 0.2173], ["Y", "2g", 0, 0, 0.4056], ["Al", "1d", 0.5, 0.5, 0.5], ["Al", "2h", 0.5, 0.5, 0.1306], ["Al", "2h", 0.5, 0.5, 0.3111]], "relaxed_in": "r²SCAN", "starting_structure": "a guess, made by putting other elements into a known structure and scaling its cell"}, "ground_state": {"method": "r²SCAN", "program": "our DFT code", "energy_above_hull_meV_per_atom": 105, "magnetic_order": "none"}, "run_times": {"this_property": ["Our DFT code, r²SCAN single point with Bader charges (10 atoms, 507 k-points): 19 s on 4 vCPUs (AMD EPYC)."]}}